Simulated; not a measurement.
{"material": "amorphous Ge₃₆Si₇Sb₅Se₄₃.₂Te₈.₈", "family": "chalcogenide glasses", "design": {"Ge": 36, "As": 0, "Sb": 5, "Si": 7, "Ga": 0, "chalcogens": {"Se": 83, "Te": 17}}, "nominal_atomic_percent": {"Ge": 36, "Si": 7, "Sb": 5, "Se": 43.16, "Te": 8.84}, "method": "One small cell of this glass, which a learned potential quenched from the melt. r²SCAN-D3 in the DFT code relaxed the atoms without spin, in a cell whose volume the potential had set, and HSE06 was run on the result. A gap lies between a cell's highest filled and lowest empty levels at Γ. The gap without tail states leaves about four orbitals per hundred atoms out of each band. The formation energy is from the elements' crystals, with no correction. The quench is many orders of magnitude faster than any real melt's, and the glass has no hydrogen or pores, so a deposited film may be denser or lighter. This composition may crystallise or unmix when it is really melted. In tests r²SCAN-D3 lowered the potential's resting cells by 20 to 75 meV/atom, so the potential's structures are approximate.", "check_against_measurements": "None of these values has been checked against measurements.", "atoms_in_the_cell": {"Ge": 29, "Sb": 4, "Se": 34, "Si": 5, "Te": 7}, "shows_crystalline_order": false, "formation_energy_ev_per_atom": -0.121, "r2scan_gap_ev": 0.662, "r2scan_gap_without_tail_states_ev": 1.402, "hse06_gap_ev": 0.944, "hse06_gap_without_tail_states_ev": 1.754, "relaxation": {"converged": true, "steps": 15, "energy_change_ev": -2.553, "largest_force_left_ev_per_angstrom": 0.047}, "structure_from_the_learned_potential": {"cubic_cell_side_angstrom": 13.161, "positions_angstrom": {"Ge": [[10.282, 11.704, 7.259], [0.832, 10.643, 7.215], [7.377, 6.701, 1.284], [6.749, 5.567, 7.846], [4.587, 0.134, 12.9], [2.641, 10.107, 10.912], [7.489, 7.096, 11.978], [13.02, 10.018, 0.82], [8.398, 10.146, 1.175], [12.326, 3.074, 4.077], [7.421, 0.553, 5.948], [8.296, 10.372, 10.836], [6.511, 9.899, 8.078], [9.97, 0.67, 12.449], [2.922, 0.561, 1.559], [7.604, 3.212, 10.162], [10.94, 5.302, 3.734], [1.573, 0.48, 7.263], [1.047, 6.683, 6.982], [8.235, 6.43, 9.667], [1.671, 3.156, 7.372], [7.369, 5.955, 5.376], [6.357, 1.917, 12.78], [11.308, 2.653, 11.365], [1.694, 11.684, 3.199], [2.689, 6.126, 8.791], [12.923, 6.608, 2.958], [0.943, 0.401, 11.755], [1.191, 7.701, 4.671]], "Sb": [[5.478, 8.768, 11.271], [12.825, 10.681, 11.228], [12.305, 7.901, 10.442], [4.881, 9.363, 0.886]], "Se": [[2.459, 10.356, 0.26], [12.936, 7.544, 0.768], [3.113, 9.652, 7.428], [12.931, 4.643, 6.973], [5.743, 5.166, 2.093], [7.738, 3.571, 4.736], [1.067, 4.463, 2.745], [3.521, 7.608, 4.151], [9.357, 8.785, 12.544], [0.39, 10.003, 4.795], [7.823, 0.94, 11.01], [7.831, 12.116, 7.882], [9.363, 5.238, 1.764], [13.015, 1.706, 9.998], [3.212, 3.948, 5.665], [6.33, 11.506, 0.416], [6.336, 3.228, 8.165], [4.868, 6.971, 8.294], [6.325, 9.191, 5.728], [1.229, 0.798, 4.745], [2.732, 3.85, 9.403], [2.001, 2.399, 13.15], [12.677, 8.385, 7.865], [11.884, 1.77, 1.986], [7.612, 8.576, 2.795], [9.888, 10.095, 5.4], [6.219, 4.159, 11.842], [7.148, 12.203, 4.03], [7.829, 1.88, 1.542], [10.464, 11.938, 10.817], [3.992, 11.256, 3.946], [10.163, 11.586, 1.996], [4.433, 1.875, 2.943], [12.278, 4.5, 12.613]], "Si": [[3.325, 1.819, 4.902], [9.369, 11.872, 4.131], [0.119, 3.245, 1.024], [4.093, 9.462, 5.362], [7.597, 3.924, 2.523]], "Te": [[9.93, 6.436, 5.815], [1.876, 7.2, 11.046], [9.936, 4.308, 9.639], [9.099, 8.729, 8.716], [3.393, 12.984, 10.545], [4.256, 0.519, 6.837], [10.268, 0.688, 5.445]]}}, "structure_relaxed_by_dft": {"cubic_cell_side_angstrom": 13.161, "positions_angstrom": {"Ge": [[10.449, 11.366, 6.996], [0.81, 10.676, 7.445], [7.683, 6.495, 1.185], [6.695, 5.6, 7.844], [4.376, 0.489, 12.797], [2.726, 10.236, 11.122], [7.402, 7.339, 11.934], [12.702, 10.335, 1.408], [8.17, 9.852, 1.17], [12.392, 3.016, 4.057], [7.671, 0.431, 5.69], [8.553, 10.493, 10.704], [6.401, 10.104, 7.949], [9.913, 0.583, 12.356], [2.704, 0.783, 1.562], [7.702, 3.141, 9.886], [10.678, 5.094, 3.925], [1.822, 0.568, 7.336], [0.931, 6.77, 7.276], [8.358, 6.372, 9.69], [1.82, 3.225, 7.435], [6.974, 5.887, 5.263], [6.441, 1.985, 12.621], [11.223, 2.562, 11.157], [1.608, 11.676, 3.373], [2.788, 6.293, 8.969], [12.554, 6.657, 3.2], [0.877, 0.592, 11.815], [0.987, 7.715, 4.926]], "Sb": [[5.567, 9.61, 11.339], [12.861, 10.69, 11.788], [12.47, 7.896, 10.901], [5.017, 9.826, 1.125]], "Se": [[2.528, 10.361, 0.51], [12.561, 7.884, 1.146], [3.104, 9.753, 7.53], [12.997, 4.647, 7.101], [5.825, 5.053, 1.82], [7.436, 3.328, 4.705], [0.844, 4.667, 2.676], [3.274, 7.519, 4.324], [9.389, 8.785, 12.352], [0.293, 10.034, 5.066], [7.821, 0.873, 10.846], [8.094, 12.037, 7.736], [9.417, 4.796, 1.752], [13.016, 1.663, 9.884], [3.233, 3.986, 5.587], [6.028, 11.837, 12.892], [6.246, 3.206, 8.085], [5.048, 7.046, 9.008], [6.247, 9.076, 5.703], [1.359, 0.804, 4.812], [2.726, 4.004, 9.498], [1.972, 2.711, 13.13], [12.636, 8.438, 8.268], [11.96, 1.79, 1.873], [8.239, 8.07, 2.842], [9.902, 9.8, 5.132], [6.653, 4.218, 11.761], [7.329, 12.095, 3.696], [7.756, 1.635, 1.421], [10.757, 11.825, 10.663], [3.937, 11.152, 3.959], [10.216, 11.251, 1.652], [4.489, 1.805, 2.893], [12.087, 4.524, 12.39]], "Si": [[3.48, 1.827, 4.911], [9.5, 11.593, 3.861], [13.157, 3.417, 0.89], [4.017, 9.402, 5.436], [7.487, 3.651, 2.515]], "Te": [[9.582, 6.221, 5.969], [2.08, 7.362, 11.27], [10.094, 3.901, 9.166], [8.808, 8.752, 8.546], [3.218, 0.19, 10.501], [4.487, 0.474, 6.752], [10.534, 0.374, 5.103]]}}, "run_times": ["a learned potential's quench at 0.5 K/ps in LAMMPS, 4 melts to a run, 4 runs (399 to 401 atoms): 4,878 to 7,381 s each on 4 vCPUs (AMD EPYC, Intel Xeon).", "a learned potential's quench of 6 small cells in LAMMPS (81 atoms): 300 s on 4 vCPUs (AMD EPYC).", "r²SCAN-D3 relaxation, 6 runs (78 to 81 atoms): 165 to 368 s each on 16 vCPUs (AMD EPYC, Intel Xeon).", "r²SCAN-D3 single point, 6 runs (78 to 81 atoms): 8 to 49 s each on 16 vCPUs (AMD EPYC, Intel Xeon).", "HSE06 single point, 6 runs (78 to 81 atoms): 28 to 46 s each on 16 vCPUs (AMD EPYC, Intel Xeon)."]}